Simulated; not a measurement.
{"formula": "Bi2ZnF12", "space_group": "P-1", "property": "infrared spectrum", "method": {"name": "r²SCAN+rVV10, from the harmonic vibrations at Γ and the Born charges, with the response to a field in r²SCAN", "program": "dft", "known_error": "In our tests of r²SCAN on 200 measured infrared and Raman lines of 41 crystals, half of the frequencies were within 1.6% and nine in ten within 7%, soft ones worst, but no intensity was compared with a measurement."}, "notes": ["By symmetry, the optical modes are 21Ag, seen in Raman spectra alone; and 21Au, seen in infrared spectra alone.", "Only a few kinds of bond are examined in naming a mode's motion, so it may also stretch others.", "The lines are at their harmonic, transverse frequencies. Stability away from Γ wasn't calculated. Intensities are areas, averaged over directions and for a mole of the formula as it's written. A relative one has the largest as 100, and is null where symmetry forbids the line. Only the main shares of the kinetic energy are given.", "The values leave out spin–orbit coupling.", "The remaining notes are on the crystal's structure and ground state.", "The gap of a halide in r²SCAN+rVV10 is typically 25 to 35% too narrow, by our tests."], "values": {"infrared_active_lines": 21, "strongest_line_cm-1": 517, "its_intensity_km_per_mol": 400, "total_intensity_km_per_mol": 2591, "highest_polar_longitudinal_frequency_cm-1": 616, "lines": [{"frequency_cm-1": 66, "symmetry": "Ag", "relative_intensity": null, "raman_active": true, "kinetic_energy": "Bi 72%, F 28%"}, {"frequency_cm-1": 68, "symmetry": "Ag", "relative_intensity": null, "raman_active": true, "kinetic_energy": "Bi 64%, F 36%"}, {"frequency_cm-1": 83, "symmetry": "Ag", "relative_intensity": null, "raman_active": true, "kinetic_energy": "Bi 72%, F 28%"}, {"frequency_cm-1": 95, "symmetry": "Au", "relative_intensity": 6, "raman_active": false, "kinetic_energy": "F 75%, Zn 23%"}, {"frequency_cm-1": 99, "symmetry": "Au", "relative_intensity": 0, "raman_active": false, "kinetic_energy": "F 94%"}, {"frequency_cm-1": 108, "symmetry": "Au", "relative_intensity": 3, "raman_active": false, "kinetic_energy": "F 85%"}, {"frequency_cm-1": 117, "symmetry": "Ag", "relative_intensity": null, "raman_active": true, "kinetic_energy": "F 95%"}, {"frequency_cm-1": 121, "symmetry": "Au", "relative_intensity": 26, "raman_active": false, "kinetic_energy": "F 89%"}, {"frequency_cm-1": 127, "symmetry": "Ag", "relative_intensity": null, "raman_active": true, "kinetic_energy": "F 98%"}, {"frequency_cm-1": 138, "symmetry": "Au", "relative_intensity": 34, "raman_active": false, "kinetic_energy": "F 74%, Zn 24%"}, {"frequency_cm-1": 148, "symmetry": "Ag", "relative_intensity": null, "raman_active": true, "kinetic_energy": "F 93%"}, {"frequency_cm-1": 153, "symmetry": "Au", "relative_intensity": 33, "raman_active": false, "kinetic_energy": "F 82%"}, {"frequency_cm-1": 161, "symmetry": "Au", "relative_intensity": 23, "raman_active": false, "kinetic_energy": "F 57%, Zn 29%"}, {"frequency_cm-1": 165, "symmetry": "Au", "relative_intensity": 31, "raman_active": false, "kinetic_energy": "F 64%, Zn 24%"}, {"frequency_cm-1": 165, "symmetry": "Ag", "relative_intensity": null, "raman_active": true, "kinetic_energy": "F 96%"}, {"frequency_cm-1": 175, "symmetry": "Ag", "relative_intensity": null, "raman_active": true, "kinetic_energy": "F 94%"}, {"frequency_cm-1": 180, "symmetry": "Ag", "relative_intensity": null, "raman_active": true, "kinetic_energy": "F 95%"}, {"frequency_cm-1": 182, "symmetry": "Au", "relative_intensity": 8, "raman_active": false, "kinetic_energy": "F 72%"}, {"frequency_cm-1": 194, "symmetry": "Au", "relative_intensity": 27, "raman_active": false, "kinetic_energy": "F 70%, Bi 18%"}, {"frequency_cm-1": 213, "symmetry": "Au", "relative_intensity": 2, "raman_active": false, "kinetic_energy": "F 83%"}, {"frequency_cm-1": 215, "symmetry": "Ag", "relative_intensity": null, "raman_active": true, "kinetic_energy": "F 92%"}, {"frequency_cm-1": 229, "symmetry": "Au", "relative_intensity": 9, "raman_active": false, "kinetic_energy": "F 85%"}, {"frequency_cm-1": 238, "symmetry": "Ag", "relative_intensity": null, "raman_active": true, "kinetic_energy": "F 95%"}, {"frequency_cm-1": 246, "symmetry": "Ag", "relative_intensity": null, "raman_active": true, "kinetic_energy": "F 93%"}, {"frequency_cm-1": 261, "symmetry": "Ag", "relative_intensity": null, "raman_active": true, "kinetic_energy": "F 100%"}, {"frequency_cm-1": 275, "symmetry": "Ag", "relative_intensity": null, "raman_active": true, "kinetic_energy": "F 98%"}, {"frequency_cm-1": 281, "symmetry": "Au", "relative_intensity": 22, "raman_active": false, "kinetic_energy": "F 57%, Zn 36%"}, {"frequency_cm-1": 289, "symmetry": "Ag", "relative_intensity": null, "raman_active": true, "kinetic_energy": "F 94%"}, {"frequency_cm-1": 294, "symmetry": "Au", "relative_intensity": 37, "raman_active": false, "kinetic_energy": "F 73%, Zn 22%", "motion": "stretches Zn–F"}, {"frequency_cm-1": 313, "symmetry": "Au", "relative_intensity": 15, "raman_active": false, "kinetic_energy": "F 79%, Zn 19%"}, {"frequency_cm-1": 431, "symmetry": "Ag", "relative_intensity": null, "raman_active": true, "kinetic_energy": "F 97%", "motion": "stretches Bi–F"}, {"frequency_cm-1": 439, "symmetry": "Ag", "relative_intensity": null, "raman_active": true, "kinetic_energy": "F 97%", "motion": "stretches Bi–F"}, {"frequency_cm-1": 469, "symmetry": "Au", "relative_intensity": 76, "raman_active": false, "kinetic_energy": "F 97%", "motion": "stretches Bi–F and Zn–F"}, {"frequency_cm-1": 479, "symmetry": "Au", "relative_intensity": 64, "raman_active": false, "kinetic_energy": "F 98%", "motion": "stretches Bi–F and Zn–F"}, {"frequency_cm-1": 517, "symmetry": "Au", "relative_intensity": 100, "raman_active": false, "kinetic_energy": "F 94%", "motion": "stretches Bi–F and Zn–F"}, {"frequency_cm-1": 553, "symmetry": "Ag", "relative_intensity": null, "raman_active": true, "kinetic_energy": "F 98%", "motion": "stretches Bi–F"}, {"frequency_cm-1": 581, "symmetry": "Ag", "relative_intensity": null, "raman_active": true, "kinetic_energy": "F 90%", "motion": "stretches Bi–F"}, {"frequency_cm-1": 581, "symmetry": "Au", "relative_intensity": 39, "raman_active": false, "kinetic_energy": "F 94%", "motion": "stretches Bi–F"}, {"frequency_cm-1": 587, "symmetry": "Au", "relative_intensity": 42, "raman_active": false, "kinetic_energy": "F 92%", "motion": "stretches Bi–F"}, {"frequency_cm-1": 588, "symmetry": "Ag", "relative_intensity": null, "raman_active": true, "kinetic_energy": "F 92%", "motion": "stretches Bi–F"}, {"frequency_cm-1": 594, "symmetry": "Au", "relative_intensity": 50, "raman_active": false, "kinetic_energy": "F 91%", "motion": "stretches Bi–F"}, {"frequency_cm-1": 599, "symmetry": "Ag", "relative_intensity": null, "raman_active": true, "kinetic_energy": "F 89%", "motion": "stretches Bi–F"}]}, "structure": {"cell": {"a": 4.99, "b": 5.457, "c": 8.587, "alpha": 74.2, "beta": 89.67, "gamma": 63.41}, "sites": [["Bi", "2i", 0.2636, 0.518, 0.7262], ["Zn", "1a", 0, 0, 0], ["F", "2i", 0.0074, 0.2577, 0.127], ["F", "2i", 0.0521, 0.2469, 0.4632], ["F", "2i", 0.0594, 0.2593, 0.8004], ["F", "2i", 0.4497, 0.7513, 0.0583], ["F", "2i", 0.4444, 0.7496, 0.38], ["F", "2i", 0.4662, 0.7589, 0.7134]], "relaxed_in": "r²SCAN+rVV10", "starting_structure": "a guess, made by putting other elements into another crystal's structure, and relaxing or resizing it with learned potentials"}, "ground_state": {"method": "r²SCAN+rVV10", "program": "dft", "energy_above_hull_meV_per_atom": 0, "magnetic_order": "none"}, "notes_on_the_results": {"notes": ["The Born charges, as means over directions and each element's atoms, are 4.15 for Bi, 2.52 for Zn and −0.90 for F. A line's dipole needn't follow from the mean Born charges, since their principal values run from −1.83 to −0.61 for F."]}, "run_times": {"this_property": ["r²SCAN+rVV10 finite-difference Γ-point phonons with their ground state (15 atoms, 80 k-points): 2.4 min on 16 vCPUs (AMD EPYC).", "r²SCAN DFPT permittivity and Born charges with their ground state (15 atoms, 80 k-points, further k-points of its own for the field's response): 25 s on 16 vCPUs (AMD EPYC).", "Together these used 45 vCPU-minutes."]}}